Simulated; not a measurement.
{"formula": "BaCa19", "space_group": "P4/mmm", "property": "Bader charges", "method": {"name": "r²SCAN, with Bader's analysis of the density", "program": "our DFT code", "known_error": "In our tests on over 100 crystals, our DFT code's and VASP's mean charges of an element differed by 0.01 e in the median, and by about 0.3 e at most, in perchlorates, where our DFT code's match a calculation with all the electrons."}, "notes": ["Sites are numbered by element in the order of the structure's list, and are given only where an element's atoms differ by 0.05 e or more.", "A Bader charge is not an oxidation state: in a salt it's usually smaller, and in an alloy it also counts how the atoms share the space.", "Our own script averages the atoms' charges, and gives any maximum of the density on a bond between two like atoms of a non-metal or metalloid to those atoms.", "Electrons between the atoms, as in an electride, count as an atom's unless the density has a maximum there."], "values": {"mean_charges_e": {"Ba": 0.59, "Ca": -0.03}, "charges_of_unlike_sites_e": {"Ca1": -0.25, "Ca2": -0.01, "Ca3": 0.43, "Ca4": -0.18, "Ca5": -0.26, "Ca6": 0.03, "Ca7": -0.07, "Ca8": 0.0}, "mean_basin_volumes_Å3": {"Ba": 42.8, "Ca": 44.2}, "electrons_outside_the_atoms_per_formula_unit": 0.06}, "structure": {"cell": {"a": 5.615, "c": 28.013}, "sites": [["Ba", "1a", 0, 0, 0], ["Ca", "1c", 0.5, 0.5, 0], ["Ca", "2e", 0, 0.5, 0.5], ["Ca", "2g", 0, 0, 0.2052], ["Ca", "2g", 0, 0, 0.4017], ["Ca", "2h", 0.5, 0.5, 0.2058], ["Ca", "2h", 0.5, 0.5, 0.4017], ["Ca", "4i", 0, 0.5, 0.1074], ["Ca", "4i", 0, 0.5, 0.3036]], "relaxed_in": "r²SCAN", "starting_structure": "a guess, made by putting other elements into another crystal's structure, and relaxing or resizing it with learned potentials"}, "ground_state": {"method": "r²SCAN", "program": "our DFT code", "energy_above_hull_meV_per_atom": 9, "magnetic_order": "none"}, "notes_on_the_results": {"notes": ["The density has maxima away from the nuclei, whose 0.06 electrons per formula unit belong to no atom."]}, "run_times": {"this_property": ["Our DFT code, r²SCAN single point with Bader charges (20 atoms, 288 k-points): 43 s on 16 vCPUs (AMD EPYC)."]}}